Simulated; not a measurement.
{"subject": "Segregation of Y to the Σ19 (116)[1-10] symmetric tilt boundary of Mo (bcc)", "series": ["Guests at the Σ19 (116)[1-10] symmetric tilt boundary of Mo (bcc), in which the guest changes", "Y at the grain boundaries of Mo (bcc), in which the boundary changes", "Y at the Σ19 (116)[1-10] symmetric tilt boundary of bcc metals, in which the host changes"], "method": "Plane-wave PAW r²SCAN, at a cutoff of 450 eV, with no spin–orbit coupling, zero-point energy or entropy. The periodic cell has 108 sites and one guest for every 0.61 nm² of the boundary, 8.2 Å from its images. Its size is fixed, and its second boundary, whose atoms are held, is 14.1 Å away. The learned potential PET-MAD proposed forms at the boundary from 30 starts. r²SCAN relaxed 5 of those forms, mostly the likeliest to be lowest. The perfect crystal, in a cell of 128 sites, was searched likewise. The starts had the guest both on sites and in holes, and an atom that it replaces goes to the perfect crystal. A guest beside a vacancy wasn't tried, and a large one may lie lower there. Relaxations ran to 0.015 eV/Å, looser than the program's default, on 6 k-points with a Gaussian smearing of 0.25 eV. Each energy is a single point on 32 k-points, at a smearing of 0.15 eV, with a search for lower electronic states, extrapolated to no smearing. In those the program solves a few k-points and interpolates to the rest, which isn't its default, and the search's trials take a coarser mesh. The other cells' meshes are about as dense. The other methods are such single points on r²SCAN's lowest structures, scaled to their own volume of Mo: PBEsol (300 eV, lengths × 0.9932) and RPBE (300 eV, lengths × 1.008). Neighbours are an element's atoms up to 1.25 times as far as its nearest. A segregation energy is a form's energy less that of the guest's lowest form in the perfect crystal, so a negative one means that the boundary binds it. Whether the guest would dissolve or precipitate isn't tested.", "known_errors": "In our tests on 14 cases in metals, twice the area moved the lowest segregation energy by 0.04 eV on average (6% of the mean size, and at most 0.20 eV), and the change in the work of separation by 0.05 eV on average (5% of the mean size, and at most 0.39 eV). Harder searches on other potentials found a form over 0.05 eV lower, in the bulk or at the boundary, in none of 40 random cases, and on the faces in 1 of 40.", "lab_check": "This sort missed its lab check, of segregation energies in metals. Differences between guests' enthalpies in one metal were off by 0.43 eV, or 139% of their measured size. The median of three of our higher-energy boundaries stood for a polycrystal. Ours is the lowest site's energy at 0 K, while a measurement is made hot, and averages over many sites.", "clean_boundary": {"method": "r²SCAN", "crystal": "bcc", "sigma": 19, "disorientation_deg": 26.53, "energy_J_m2": 2.155, "excess_volume_A": 0.3, "work_of_separation_J_m2": 4.65, "roomiest_hole_radius_A": 2.23, "roomiest_hole_radius_in_the_bulk_A": 1.76, "repeat_in_coincidence_cells": 1, "found_by": "A search of 2,052 trials on interatomic potentials, ranked by the learned PET-MAD, varied the grains' slide, the boundary's number of atoms and its repeat, at the crystal's composition. r²SCAN relaxed the lowest candidates, and this is the lowest of those that ended soundly, or the simplest that ties with it. Another form lies within 3% of its energy."}, "in_the_perfect_crystal": [{"form": "in place of Mo", "r²SCAN": {"site_without_the_guest": {"neighbours": "14 Mo at a mean 2.91 Å", "Voronoi_volume_A3": 15.6}, "guest_to_neighbours_A": {"Mo": [2.81, 2.81, 2.81, 2.81, 2.81, 2.81, 2.81, 2.81, 3.18, 3.18, 3.18, 3.18, 3.18, 3.18]}, "guest_Voronoi_volume_A3": 16.9, "largest_move_of_the_host_A": 0.08, "guest_Bader_charge_e": 1.23}}], "at_the_boundary": [{"form": "on a site of Mo, whose atom it has pushed into a hole, 1.0 Å from the plane", "such_places_per_nm2": 3.27, "r²SCAN": {"site_without_the_guest": {"neighbours": "11 Mo at a mean 2.99 Å", "Voronoi_volume_A3": 19.6}, "guest_off_that_site_A": 0.52, "guest_to_neighbours_A": {"Mo": [2.76, 3.08, 3.1, 3.14, 3.14, 3.23, 3.23, 3.23, 3.23, 3.24, 3.24, 3.36, 3.38, 3.4, 3.4, 3.41, 3.41]}, "guest_Voronoi_volume_A3": 21.2, "largest_move_of_the_host_but_for_the_pushed_atom_A": 1.33, "guest_Bader_charge_e": 1.55, "segregation_energy_eV": -2.74}}, {"form": "in place of Mo, 1.0 Å from the plane (the roomiest site)", "such_places_per_nm2": 3.27, "r²SCAN": {"site_without_the_guest": {"neighbours": "11 Mo at a mean 2.99 Å", "Voronoi_volume_A3": 19.6}, "guest_off_that_site_A": 0.49, "guest_to_neighbours_A": {"Mo": [2.69, 3.0, 3.02, 3.13, 3.13, 3.17, 3.17, 3.19, 3.19, 3.3]}, "guest_Voronoi_volume_A3": 21.3, "largest_move_of_the_host_A": 0.2, "guest_Bader_charge_e": 1.49, "segregation_energy_eV": -2.58}}, {"form": "in place of Mo, 1.0 Å from the plane", "such_places_per_nm2": 3.27, "r²SCAN": {"site_without_the_guest": {"neighbours": "11 Mo at a mean 2.92 Å", "Voronoi_volume_A3": 18.3}, "guest_off_that_site_A": 0.66, "guest_to_neighbours_A": {"Mo": [2.68, 2.94, 3.08, 3.13, 3.13, 3.17, 3.17, 3.19, 3.19, 3.26, 3.33, 3.33]}, "guest_Voronoi_volume_A3": 21.3, "largest_move_of_the_host_A": 0.44, "guest_Bader_charge_e": 1.48, "segregation_energy_eV": -2.4}}, {"form": "in place of Mo, 2.1 Å from the plane", "such_places_per_nm2": 3.27, "r²SCAN": {"site_without_the_guest": {"neighbours": "13 Mo at a mean 2.90 Å", "Voronoi_volume_A3": 16.3}, "guest_off_that_site_A": 0.66, "guest_to_neighbours_A": {"Mo": [2.67, 2.89, 3.13, 3.13, 3.13, 3.17, 3.17, 3.19, 3.2, 3.24, 3.29, 3.3]}, "guest_Voronoi_volume_A3": 21.2, "largest_move_of_the_host_A": 1.14, "guest_Bader_charge_e": 1.47, "segregation_energy_eV": -2.23}}, {"form": "in place of Mo, 2.5 Å from the plane", "such_places_per_nm2": 3.27, "r²SCAN": {"site_without_the_guest": {"neighbours": "13 Mo at a mean 2.89 Å", "Voronoi_volume_A3": 15.9}, "guest_off_that_site_A": 0.78, "guest_to_neighbours_A": {"Mo": [2.66, 2.83, 3.13, 3.13, 3.17, 3.17, 3.19, 3.19, 3.21, 3.21, 3.25, 3.25]}, "guest_Voronoi_volume_A3": 21.2, "largest_move_of_the_host_A": 1.22, "guest_Bader_charge_e": 1.45, "segregation_energy_eV": -1.67}}], "lowest_form": {"segregation_energy_eV": {"r²SCAN": -2.74, "PBEsol": -2.64, "RPBE": -2.6}, "agreement": "The methods agree on the sign. In r²SCAN, PBEsol and RPBE the boundary binds the guest. They span 0.14 eV, or 5% of the largest."}, "cohesion": {"method": "The cell is parted at the weakest cut that was found for the clean boundary (others may be as weak) by 13 Å of vacuum, with a dipole correction, and relaxed. The change in the work of separation is the guest's energy on the faces less that in its lowest form at the boundary (Rice and Wang's measure), so a positive one strengthens it and a negative one embrittles it. This is ideal brittle parting, with no plasticity, and it matters only as far as the guest gathers there. r²SCAN relaxed 4 of the potential's forms on the faces.", "lab_check": "This sort passed its lab check, of the sign of a guest's effect on cohesion in metals. Most of those measurements are loose, and the size of the change is unchecked.", "with_the_guest_in_its_lowest_form_on_or_just_under_either_face": {"form": "in place of Mo, 0.2 Å beyond the outermost plane of a face", "r²SCAN": {"site_without_the_guest": {"neighbours": "5 Mo at a mean 2.67 Å"}, "guest_off_that_site_A": 0.77, "guest_to_neighbours_A": {"Mo": [3.03, 3.1, 3.1, 3.14, 3.27, 3.27, 3.32, 3.32, 3.67]}, "largest_move_of_the_host_A": 0.09, "guest_Bader_charge_e": 1.42, "change_in_work_function_eV": -0.35, "segregation_energy_eV": -3.67}, "change_in_work_of_separation_eV_per_guest": {"r²SCAN": -0.92, "PBEsol": -0.87, "RPBE": -0.74}, "at_this_coverage": {"r²SCAN": {"J_m2": -0.24, "percent_of_the_clean_work": -5.2}}, "agreement": "The methods agree on the sign. In r²SCAN, PBEsol and RPBE it lowers the work of separation of the boundary. They span 0.18 eV, or 20% of the largest."}, "with_the_guest_left_where_that_cut_finds_it": {"form": "added, in the outermost plane of a face, near a site of Mo, whose atom it has pushed out", "r²SCAN": {"site_without_the_guest": {"neighbours": "8 Mo at a mean 2.81 Å"}, "guest_off_that_site_A": 0.84, "guest_to_neighbours_A": {"Mo": [2.99, 3.04, 3.05, 3.07, 3.17, 3.23, 3.25, 3.29, 3.3, 3.41]}, "largest_move_of_the_host_but_for_the_pushed_atom_A": 0.53, "guest_Bader_charge_e": 1.49, "change_in_work_function_eV": 0.1, "segregation_energy_eV": -2.53}, "change_in_work_of_separation_eV_per_guest": {"r²SCAN": 0.21, "PBEsol": 0.26, "RPBE": 0.29}, "at_this_coverage": {"r²SCAN": {"J_m2": 0.05, "percent_of_the_clean_work": 1.2}}, "agreement": "The methods agree on the sign. In r²SCAN, PBEsol and RPBE it raises the work of this parting, which isn't the easiest. They span 0.08 eV, or 28% of the largest."}}, "structure": {"about": "The lowest form at the boundary, relaxed in r²SCAN, in Å, from the guest outwards. The boundary is normal to z.", "cell": [[4.456, 6.867, 0.0], [-4.456, 6.867, 0.0], [0.0, 0.0, 28.196]], "atoms": "Y 0.00 0.00 0.00; Mo 0.00 -2.76 0.00; Mo 0.00 2.54 -1.75; Mo 0.00 2.56 1.76; Mo 2.14 2.31 0.01; Mo -2.14 2.31 0.01; Mo 3.23 0.02 0.00; Mo -3.23 0.02 0.00; Mo -2.19 0.35 -2.35; Mo 2.19 0.35 -2.35; Mo 2.19 0.39 2.35; Mo -2.19 0.39 2.35; Mo 0.00 -1.81 2.83; Mo 0.00 -1.85 -2.84; Mo -2.18 -2.16 1.44; Mo 2.18 -2.16 1.45; Mo 2.18 -2.19 -1.44; Mo -2.19 -2.18 -1.44; Mo 0.00 0.70 -3.78; Mo 0.00 0.74 3.78; Mo 0.00 4.43 0.00; Mo 0.00 -4.55 1.69; Mo 0.00 -4.57 -1.68; Mo 2.23 2.84 -3.28; Mo -2.23 2.84 -3.28; Mo 2.23 2.89 3.30; Mo -2.23 2.89 3.30; Mo -2.22 -1.45 4.37; Mo 2.22 -1.45 4.37; Mo 2.22 -1.50 -4.36; Mo -2.22 -1.50 -4.36; Mo 0.00 5.07 -2.81; Mo 0.00 3.22 -4.82; Mo 0.00 5.11 2.80; Mo 0.00 3.27 4.82; Mo 2.22 1.04 -5.34; Mo -2.22 1.04 -5.34; Mo 2.22 1.10 5.35; Mo -2.22 1.10 5.35; Mo 0.00 -1.08 5.84; Mo 0.00 -1.14 -5.85; Mo 0.00 -3.63 4.80; Mo 0.00 -3.68 -4.80; Mo 0.00 1.39 -6.84; Mo 0.00 1.46 6.83; Mo 0.00 -6.15 3.79; Mo 0.00 -6.20 -3.79; Mo 2.23 -3.23 6.35; Mo -2.23 -3.23 6.35; Mo 2.23 -3.30 -6.34; Mo -2.23 -3.30 -6.34; Mo 2.22 -0.77 -7.37; Mo -2.23 -0.77 -7.37; Mo 2.23 -0.69 7.39; Mo -2.23 -0.69 7.39; Mo 0.00 5.74 -5.84; Mo 0.00 5.80 5.84; Mo 0.00 -2.87 7.86; Mo 0.00 -2.95 -7.86; Mo 0.00 -5.41 6.83; Mo 0.00 -5.48 -6.84; Mo 0.00 3.93 -7.87; Mo 2.23 1.74 -8.36; Mo -2.23 1.74 -8.36; Mo 0.00 4.00 7.87; Mo 2.23 1.83 8.37; Mo -2.23 1.83 8.37; Mo 0.00 -0.34 8.89; Mo 0.00 -0.41 -8.91; Mo 2.23 -2.49 9.41; Mo -2.23 -2.49 9.41; Mo 2.23 -2.58 -9.38; Mo -2.23 -2.58 -9.38; Mo 0.00 2.17 9.83; Mo 0.00 2.10 -9.85; Mo 2.23 -0.06 -10.43; Mo -2.23 -0.06 -10.43; Mo 2.23 0.03 10.45; Mo -2.23 0.03 10.45; Mo 0.00 -4.70 9.83; Mo 0.00 -4.77 -9.85; Mo 0.00 6.46 -8.91; Mo 0.00 6.53 8.89; Mo 0.00 -2.10 10.91; Mo 0.00 -2.21 -10.92; Mo 2.23 2.44 -11.33; Mo -2.23 2.44 -11.33; Mo 2.23 2.53 11.33; Mo -2.23 2.53 11.33; Mo 0.00 4.66 -10.92; Mo 0.00 4.77 10.92; Mo 0.00 0.38 11.97; Mo 0.00 0.29 -12.01; Mo 2.23 -1.81 -12.44; Mo -2.23 -1.81 -12.44; Mo 2.23 -1.67 12.51; Mo -2.23 -1.67 12.51; Mo 0.00 2.90 12.68; Mo 0.00 2.80 -12.75; Mo 0.00 -3.97 12.68; Mo 0.00 -4.07 -12.75; Mo 0.00 -6.49 11.97; Mo 0.00 -6.57 -12.01; Mo 2.23 0.60 -13.59; Mo -2.23 0.60 -13.59; Mo 0.00 -1.53 14.08; Mo 2.23 3.16 14.06; Mo -2.23 3.16 14.06; Mo 0.00 5.34 14.08"}, "run_times": ["relaxations with the learned potential PET-MAD, which propose the guest's sites, 3 runs (108 to 128 atoms): 59 to 113 s each on 16 vCPUs (AMD EPYC, Intel Xeon).", "r²SCAN relaxation, 22 runs (107 to 129 atoms): 177 to 1,959 s each on 8 vCPUs (AMD EPYC, AMD EPYC 9755, Intel Xeon).", "r²SCAN single point, with a search for lower electronic states, in the DFT code, 8 runs (108 to 128 atoms): 340 to 713 s each on 16 vCPUs (AMD EPYC, Intel Xeon, Intel Xeon 6975P-C).", "PBEsol stresses of the perfect crystal, for its lattice, in the DFT code (1 atoms): 5 s on 16 vCPUs (AMD EPYC).", "PBEsol single point, with a search for lower electronic states, in the DFT code, 2 runs (128 atoms): 144 to 220 s each on 16 vCPUs (AMD EPYC, Intel Xeon).", "RPBE stresses of the perfect crystal, for its lattice, in the DFT code (1 atoms): 4 s on 16 vCPUs (AMD EPYC).", "RPBE single point, with a search for lower electronic states, in the DFT code, 2 runs (128 atoms): 100 to 201 s each on 16 vCPUs (AMD EPYC, Intel Xeon).", "PBEsol single point, with a search for lower electronic states, in the DFT code, 5 runs (108 to 109 atoms): 346 to 884 s each on 8 vCPUs (AMD EPYC, AMD EPYC 9755, Intel Xeon, Intel Xeon 6975P-C).", "RPBE single point, with a search for lower electronic states, in the DFT code, 5 runs (108 to 109 atoms): 412 to 1,095 s each on 8 vCPUs (AMD EPYC, AMD EPYC 9755, Intel Xeon, Intel Xeon 6975P-C).", "r²SCAN single point, with a search for lower electronic states, in the DFT code (108 atoms): 53 s on one H200.", "r²SCAN single point, with a search for lower electronic states, in the DFT code, 2 runs (108 to 109 atoms): 60 to 82 s each on one H100."]}